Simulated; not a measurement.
{"material": "Fm-3m SrF₂(111) on P4₂/nmc ZrO₂(101)", "family": "junctions of semiconductors and insulators", "design": {"substrate": "ZrO2 P4_2/nmc", "film": "SrF2", "fit": 1}, "method": "One abrupt interface between two stoichiometric slabs in vacuum, at 0 K, with the film strained to the substrate. Indices are on the axes of each space group's standard setting. Each crystal was relaxed beforehand in r²SCAN+rVV10 in VASP. The learned potential PET-MAD ranked its faces and endings, and with D3 chose the arrangement, and but for magnetic metals and some other magnets set the film's thinning and inner displacements and each slab's far face, which DFT holds as they are. r²SCAN+rVV10 in our DFT code (PAW, 480 eV, dipole correction) relaxed up to 6 Å on each side of the interface, and the same atoms of each slab alone, for up to three pairs of endings. The values are those of the pair with the highest work of separation less the cost of its two cuts, which is the potential's less what the bare slabs gain in DFT. Band edges are those of the unstrained bulk crystals in HSE06, plus any spin–orbit shift from r²SCAN in VASP, lined up by the atoms' potentials in each slab's middle, and followed to the interface along any field there.", "check_against_measurements": {"summary": "The valence offsets were compared with published measurements on 103 pairs, whatever face was measured, and the conduction offsets on 40, many of them derived from measured gaps. They were 0.91 and 0.93 eV off (root mean square). Half of the valence offsets were within 0.38 eV, but 19 missed by over 1 eV, and the worst by 3.9 eV. Sorted afterwards, those with a face that is said to be made neutral by a partly filled plane, or with a warning of a field, did no better than predicting no change, and those with a gap of over 6 eV were about 1.2 eV off. The work and the dipole are unchecked. About a fifth of the library was added after this comparison: most of its magnets, ordered alloys and semimetals, every crystal of over 24 atoms, and those with Pr, Nd or a noble gas.", "properties": {"valence offset": {"bar": "missed, with a mean error in a change of 0.92 eV, against a bar of 0.35 and 1.76 for predicting no change", "least_change_taken_as_resolved": "0.95 eV"}, "conduction offset": {"bar": "missed, with a mean error in a change of 0.70 eV, against a bar of 0.35 and 1.42 for predicting no change", "least_change_taken_as_resolved": "0.95 eV"}}}, "known_limit": "Our DFT code often warns that a k-mesh, which is shifted off Γ, lacks the crystal's symmetry. For 107 bulk crystals with that warning, the HSE06 gaps were within 0.1 eV of VASP's. Its effect on the slabs is untested.", "warnings": ["Nothing tests how far the two crystals would react in time, or whether this interface could be grown. Other faces, endings or oxygen contents can give very different values."], "caution": "Some of these results are doubtful; see the notes after them.", "substrate": {"formula": "ZrO2", "space_group": "P4_2/nmc", "lattice_lengths_A": [3.596, 3.596, 5.201], "face": "(101)", "cells_in_the_ending": 1, "outer_planes_before_relaxing": "O₂, Zr₂ at 0.9 Å, O₂ at 1.6 Å, O₂ at 3.1 Å", "on_the_relaxed_bare_face": "each element's outermost atom lies at a depth of 0.0 Å for O and 0.8 Å for Zr", "hse06_gap_eV": 5.69, "r2scan_rvv10_gap_without_spin_orbit_coupling_eV": 4.58, "spin_orbit_coupling_included": true, "bare_ionisation_energy_eV": 8.26, "bare_electron_affinity_eV": 2.57}, "film": {"formula": "SrF2", "space_group": "Fm-3m", "lattice_lengths_A": [5.774, 5.774, 5.774], "face": "(111)", "cells_in_the_ending": 1, "outer_planes_before_relaxing": "F, Sr at 0.8 Å, F at 1.7 Å", "on_the_relaxed_bare_face": "each element's outermost atom lies at a depth of 0.0 Å for F and 0.8 Å for Sr", "note": "The lattice lengths are the unstrained crystal's, and the bare levels the strained film's.", "hse06_gap_eV": 9.07, "r2scan_rvv10_gap_without_spin_orbit_coupling_eV": 7.5, "spin_orbit_coupling_included": true, "bare_ionisation_energy_eV": 9.33, "bare_electron_affinity_eV": 0.26}, "fit": "3 cells of SrF₂(111) on 2 of ZrO₂(101), with [11-2] along [010], in 45.5 Å² and 138 atoms; the film is strained by +3.2% and +1.7% in the plane and −2.1% along its normal", "values": {"valence_offset_eV": -2.36, "conduction_offset_eV": 1.02, "work_of_separation_J_per_m2": 0.99, "shortest_distance_across_A": 2.11, "interface_dipole_eV": -1.29, "alignment": "straddling (type I), with the lower conduction edge in ZrO₂ and the higher valence edge in ZrO₂"}, "standard_errors": {}, "definitions": {"valence_offset_eV": "The film's valence edge less the substrate's.", "conduction_offset_eV": "The film's conduction edge less the substrate's.", "work_of_separation_J_per_m2": "The energy to part the interface into two relaxed slabs, with the film still strained.", "shortest_distance_across_A": "The shortest distance between an atom of the substrate and one of the film.", "interface_dipole_eV": "How far joining raises the film's levels against the substrate's, from where a common vacuum level puts them."}, "search": ["the learned potential PET-MAD, with D3's dispersion, relaxed 32 placings, and has a work of separation of 1.00 J/m² for this one", "ZrO₂ ends, before relaxing and in one cell of its face, in O₂, Zr₂ at 0.9 Å, O₂ at 1.6 Å, O₂ at 3.1 Å", "SrF₂ ends, before relaxing and in one cell of its face, in F, Sr at 0.8 Å, F at 1.7 Å"], "other_endings": [], "bonding": "shortest distance across 2.11 Å (F–Zr, the film's atom first); contacts within 1.17 times their covalent radii and 0.7 Å of both atoms' shortest: F–Zr 6.6 per nm² at 2.11–2.42 Å, Sr–O 6.6 per nm² at 2.52–2.94 Å", "structure": {"cell_A": [[-7.192, 0.0, 0.0], [-3.596, -6.323, 0.0], [0.0, 0.0, 53.76]], "symbols": "O O Zr Zr O O O O Zr Zr O O O O Zr Zr O O O O Zr Zr O O O O Zr Zr O O O O Zr Zr O O O O Zr Zr O O O O Zr Zr O O O O Zr Zr O O O O Zr Zr O O O O Zr Zr O O O O Zr Zr O O O O Zr Zr O O O O Zr Zr O O F Sr F F Sr F F Sr F F Sr F F Sr F F Sr F F Sr F F Sr F F Sr F F Sr F F Sr F F Sr F F Sr F F Sr F F Sr F F Sr F F Sr F F Sr F", "substrate_atoms": 84, "positions_from_the_learned_potential_A": [[-5.41, -0.57, 7.41], [-7.19, -4.06, 7.63], [-7.17, -1.75, 8.36], [-5.4, -5.01, 8.24], [-5.39, -2.62, 8.93], [-7.2, -6.21, 9.19], [-5.4, -4.79, 10.33], [-7.19, -2.03, 10.6], [-7.19, -6.03, 11.24], [-5.39, -2.91, 11.19], [-5.39, -0.58, 11.82], [-7.19, -4.15, 12.09], [-5.39, -2.71, 13.28], [-7.19, -6.3, 13.57], [-7.19, -4.0, 14.17], [-5.39, -0.83, 14.17], [-5.39, -4.85, 14.76], [-7.19, -2.12, 15.05], [-5.39, -0.67, 16.24], [-7.19, -4.26, 16.53], [-7.19, -1.95, 17.12], [-5.39, -5.11, 17.12], [-5.39, -2.81, 17.72], [-7.19, -0.07, 18.01], [-5.39, -4.95, 19.19], [-7.19, -2.21, 19.49], [-7.19, -6.23, 20.08], [-5.39, -3.07, 20.08], [-5.39, -0.76, 20.67], [-7.19, -4.35, 20.97], [-5.42, -2.95, 22.14], [-7.19, -0.19, 22.55], [-7.23, -4.16, 23.01], [-5.4, -1.08, 23.08], [-5.52, -5.14, 23.66], [-6.83, -2.44, 24.16], [-4.88, -0.61, 25.02], [-7.11, -4.53, 25.92], [-7.27, -2.31, 26.17], [-5.41, -5.66, 26.11], [-5.37, -2.55, 26.88], [-7.07, -0.29, 26.67], [-1.82, -0.57, 7.41], [-3.59, -4.06, 7.63], [-3.58, -1.75, 8.36], [-8.99, -5.01, 8.24], [-1.79, -2.62, 8.93], [-3.6, -6.21, 9.19], [-8.99, -4.79, 10.33], [-3.59, -2.03, 10.6], [-3.59, -6.03, 11.24], [-1.8, -2.91, 11.19], [-1.8, -0.58, 11.82], [-3.6, -4.15, 12.09], [-1.8, -2.71, 13.28], [-3.6, -6.3, 13.57], [-3.6, -4.0, 14.17], [-1.8, -0.83, 14.17], [-8.99, -4.85, 14.76], [-3.6, -2.12, 15.05], [-1.8, -0.67, 16.24], [-3.6, -4.26, 16.53], [-3.6, -1.95, 17.12], [-8.99, -5.11, 17.12], [-1.8, -2.81, 17.72], [-3.6, -0.07, 18.01], [-8.99, -4.95, 19.19], [-3.6, -2.21, 19.49], [-3.6, -6.23, 20.08], [-1.8, -3.07, 20.08], [-1.8, -0.76, 20.67], [-3.6, -4.35, 20.97], [-8.77, -2.83, 22.13], [-3.68, -0.12, 22.4], [-3.74, -4.26, 23.09], [-1.92, -0.99, 22.99], [-9.03, -4.83, 23.77], [-3.58, -2.34, 23.75], [-1.73, -1.07, 25.0], [-3.82, -4.38, 25.37], [-3.67, -2.14, 25.88], [-9.18, -5.22, 25.98], [-1.97, -3.19, 26.6], [-2.93, -0.7, 27.21], [-6.77, -4.34, 46.35], [-4.38, -4.35, 45.59], [-5.57, -2.24, 44.79], [-4.39, -4.35, 43.14], [-5.59, -2.24, 42.34], [-6.78, -4.35, 41.55], [-5.59, -2.24, 39.86], [-6.78, -4.35, 39.07], [-4.38, -4.35, 38.29], [-6.79, -4.35, 36.6], [-4.39, -4.35, 35.81], [-5.58, -2.24, 35.02], [-4.39, -4.35, 33.33], [-5.56, -2.24, 32.53], [-6.79, -4.33, 31.71], [-5.42, -2.22, 30.02], [-6.84, -4.38, 29.27], [-4.8, -4.88, 28.08], [-3.18, -2.24, 46.35], [-7.97, -2.24, 45.59], [-1.98, -0.13, 44.79], [-7.99, -2.24, 43.14], [-1.99, -0.13, 42.34], [-3.18, -2.24, 41.55], [-1.99, -0.13, 39.86], [-3.19, -2.24, 39.07], [-7.98, -2.24, 38.29], [-3.19, -2.24, 36.6], [-7.98, -2.24, 35.81], [-1.99, -0.13, 35.02], [-7.99, -2.24, 33.33], [-1.99, -0.15, 32.57], [-3.16, -2.23, 31.75], [-2.09, -0.17, 30.11], [-3.06, -2.24, 29.21], [-7.76, -2.29, 28.54], [-6.77, -0.13, 46.35], [-4.38, -0.13, 45.59], [-9.17, -4.35, 44.79], [-4.39, -0.13, 43.14], [-9.18, -4.35, 42.34], [-6.78, -0.13, 41.55], [-9.18, -4.35, 39.86], [-6.78, -0.13, 39.07], [-4.38, -0.13, 38.29], [-6.79, -0.13, 36.6], [-4.39, -0.13, 35.81], [-9.18, -4.35, 35.02], [-4.39, -0.13, 33.33], [-9.19, -4.34, 32.57], [-6.79, -0.16, 31.74], [-9.32, -4.32, 30.13], [-6.85, -0.17, 29.26], [-8.64, -5.53, 28.0]], "relaxed_positions_A": [[-5.41, -0.57, 7.41], [-7.19, -4.06, 7.63], [-7.17, -1.75, 8.36], [-5.4, -5.01, 8.24], [-5.39, -2.62, 8.93], [-7.2, -6.21, 9.19], [-5.4, -4.79, 10.33], [-7.19, -2.03, 10.6], [-7.19, -6.03, 11.24], [-5.39, -2.91, 11.19], [-5.39, -0.58, 11.82], [-7.19, -4.15, 12.09], [-5.39, -2.71, 13.28], [-7.19, -6.3, 13.57], [-7.19, -4.0, 14.17], [-5.39, -0.83, 14.17], [-5.39, -4.85, 14.76], [-7.19, -2.12, 15.05], [-5.39, -0.67, 16.24], [-7.19, -4.26, 16.53], [-7.19, -1.95, 17.12], [-5.39, -5.11, 17.12], [-5.39, -2.81, 17.72], [-7.19, -0.07, 18.01], [-5.39, -4.95, 19.19], [-7.19, -2.21, 19.49], [-7.19, -6.23, 20.08], [-5.39, -3.07, 20.08], [-5.39, -0.76, 20.67], [-7.19, -4.35, 20.97], [-5.43, -2.96, 22.14], [-7.19, -0.18, 22.56], [-7.23, -4.15, 23.0], [-5.39, -1.09, 23.09], [-5.52, -5.14, 23.67], [-6.83, -2.44, 24.17], [-4.88, -0.6, 25.02], [-7.1, -4.51, 25.97], [-7.27, -2.31, 26.18], [-5.4, -5.66, 26.12], [-5.36, -2.53, 26.9], [-7.07, -0.28, 26.67], [-1.82, -0.57, 7.41], [-3.59, -4.06, 7.63], [-3.58, -1.75, 8.36], [-8.99, -5.01, 8.24], [-1.79, -2.62, 8.93], [-3.6, -6.21, 9.19], [-8.99, -4.79, 10.33], [-3.59, -2.03, 10.6], [-3.59, -6.03, 11.24], [-1.8, -2.91, 11.19], [-1.8, -0.58, 11.82], [-3.6, -4.15, 12.09], [-1.8, -2.71, 13.28], [-3.6, -6.3, 13.57], [-3.6, -4.0, 14.17], [-1.8, -0.83, 14.17], [-8.99, -4.85, 14.76], [-3.6, -2.12, 15.05], [-1.8, -0.67, 16.24], [-3.6, -4.26, 16.53], [-3.6, -1.95, 17.12], [-8.99, -5.11, 17.12], [-1.8, -2.81, 17.72], [-3.6, -0.07, 18.01], [-8.99, -4.95, 19.19], [-3.6, -2.21, 19.49], [-3.6, -6.23, 20.08], [-1.8, -3.07, 20.08], [-1.8, -0.76, 20.67], [-3.6, -4.35, 20.97], [-8.78, -2.83, 22.13], [-3.68, -0.11, 22.4], [-3.74, -4.27, 23.1], [-1.92, -0.99, 22.99], [-9.02, -4.81, 23.79], [-3.58, -2.33, 23.75], [-1.73, -1.07, 25.01], [-3.82, -4.37, 25.37], [-3.67, -2.14, 25.88], [-9.18, -5.21, 25.98], [-1.97, -3.18, 26.62], [-2.92, -0.69, 27.22], [-6.77, -4.35, 46.32], [-4.38, -4.36, 45.56], [-5.58, -2.25, 44.77], [-4.39, -4.36, 43.11], [-5.59, -2.25, 42.32], [-6.78, -4.36, 41.53], [-5.59, -2.25, 39.84], [-6.79, -4.36, 39.05], [-4.39, -4.36, 38.26], [-6.79, -4.36, 36.58], [-4.39, -4.36, 35.79], [-5.58, -2.25, 35.0], [-4.39, -4.36, 33.31], [-5.56, -2.25, 32.5], [-6.79, -4.34, 31.69], [-5.42, -2.22, 30.02], [-6.83, -4.4, 29.24], [-4.78, -4.88, 28.09], [-3.18, -2.24, 46.32], [-7.98, -2.25, 45.56], [-1.98, -0.14, 44.77], [-7.99, -2.25, 43.11], [-2.0, -0.14, 42.32], [-3.19, -2.25, 41.53], [-2.0, -0.14, 39.84], [-3.19, -2.25, 39.05], [-7.98, -2.25, 38.26], [-3.19, -2.25, 36.58], [-7.98, -2.25, 35.79], [-1.99, -0.14, 35.0], [-7.99, -2.25, 33.31], [-2.0, -0.15, 32.54], [-3.16, -2.24, 31.74], [-2.1, -0.18, 30.1], [-3.07, -2.26, 29.18], [-7.77, -2.3, 28.55], [-6.77, -0.14, 46.32], [-4.38, -0.14, 45.56], [-9.17, -4.36, 44.77], [-4.39, -0.14, 43.11], [-9.19, -4.36, 42.32], [-6.78, -0.14, 41.53], [-9.19, -4.36, 39.84], [-6.79, -0.14, 39.05], [-4.39, -0.14, 38.26], [-6.79, -0.14, 36.58], [-4.39, -0.14, 35.79], [-9.18, -4.36, 35.0], [-4.39, -0.14, 33.31], [-9.2, -4.35, 32.54], [-6.8, -0.17, 31.73], [-9.32, -4.33, 30.12], [-6.86, -0.19, 29.25], [-8.64, -5.54, 28.0]], "largest_force_eV_per_A": 0.008}, "notes_on_the_results": {"warnings": ["The joined cell has rearranged, moving an atom of F in SrF₂ by 1.2 Å, and another search could end elsewhere."]}, "run_times": ["structure search with the learned potential PET-MAD and D3 (138 atoms): 235 s on 16 vCPUs (Intel Xeon).", "r²SCAN+rVV10 potentials and edges of a bulk crystal in our DFT code, 2 runs (3 to 6 atoms): 4 to 8 s each on 16 vCPUs (AMD EPYC, Intel Xeon).", "HSE06 band edges of a bulk crystal in our DFT code, 2 runs (3 to 6 atoms): 6 to 9 s each on 16 vCPUs (AMD EPYC, Intel Xeon).", "r²SCAN+rVV10 relaxation of a slab in our DFT code, 3 runs (54 to 138 atoms): 29 to 665 s each on 16 vCPUs (AMD EPYC, Intel Xeon).", "r²SCAN+rVV10 single point of a slab in our DFT code, 3 runs (54 to 138 atoms): 29 to 235 s each on 16 vCPUs (AMD EPYC)."]}